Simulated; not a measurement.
{"series": "Adsorption of NHx on Si(111), with one Cl on each top Si atom", "what_changes": "the number of H", "about": "These values are gathered from the members' own records, and the series may have further members that aren't given here. A pair of members is compared in the methods that have both. The methods disagree on it if two put it in opposite orders, each by more than any stated margin, and it's otherwise too close to tell if one is within that margin. Signs are counted likewise. A percentage is null where the mean size is within the margin. Agreement between methods doesn't show that they're right.", "quantities": [{"quantity": "adsorption energy, in eV", "methods_and_checks": ["Plane-wave PAW DFT, with one adsorbate in a periodic slab's cell. A learned potential proposed the poses, r²SCAN+rVV10 relaxed the best, and the other functionals took its lowest structure, which they relaxed again on metals and left as it was elsewhere, so another form may be lower in them. Each value is for the lowest structure found in which the adsorbate stays whole, counted from the clean slab and the free adsorbate, and is negative for binding. A member that reacted in every start, or in effect in its lowest structure, is missing. Reactions weren't searched for and no barrier was calculated, so a member with no remark on a lower product may be only metastable too. Members can also differ in their cell, as each one's coverage shows, and unlike surfaces in their slab's thickness and in how fully they're ended."], "members": [{"member": "N", "note": "0.9 per nm²; N bonded to the surface's Si at 1.71 Å, with 1 Si–Si bond of the slab opened, reaching below the outermost atoms; its class is unchecked against measurements", "r²SCAN+rVV10": -3.96, "rev-vdW-DF2": -4.27, "RPBE-D3": -3.83, "HSE06-D3": -3.87, "ωB97M-V": -3.9}, {"member": "NH2", "note": "0.9 per nm²; N bonded to the surface's Si at 1.78 Å, hydrogen-bonded, reaching below the outermost atoms; the search also met a lower product of a reaction, at -1.39 eV in r²SCAN+rVV10; that product may have a partly filled band, so its energy may depend more than usual on the coverage; its class is unchecked against measurements; its own record has a doubt", "r²SCAN+rVV10": -1.21, "rev-vdW-DF2": -1.33, "RPBE-D3": -0.93, "HSE06-D3": -1.22, "ωB97M-V": -1.23}, {"member": "NH3", "note": "0.9 per nm²; no bond to the surface; its class is unchecked against measurements", "r²SCAN+rVV10": -0.13, "rev-vdW-DF2": -0.12, "RPBE-D3": -0.13, "HSE06-D3": -0.13, "ωB97M-V": -0.13}], "agreement": {"margin": 0.05, "all methods": {"on_each_member's_sign": {"agree": 3, "disagree": 0}, "on_each_pair's_order": {"agree": 3, "disagree": 0}}, "rev-vdW-DF2 against r²SCAN+rVV10": {"on_each_member's_sign": {"agree": 3, "disagree": 0}, "on_each_pair's_order": {"agree": 3, "disagree": 0}, "mean_difference": -0.14, "mean_absolute_difference_as_percent_of_the_mean_size": 8.3, "mean_absolute_difference_in_changes_between_members_as_percent_of_their_mean_size": 8.4}, "RPBE-D3 against r²SCAN+rVV10": {"on_each_member's_sign": {"agree": 3, "disagree": 0}, "on_each_pair's_order": {"agree": 3, "disagree": 0}, "mean_difference": 0.137, "mean_absolute_difference_as_percent_of_the_mean_size": 7.7, "mean_absolute_difference_in_changes_between_members_as_percent_of_their_mean_size": 7.3}, "HSE06-D3 against r²SCAN+rVV10": {"on_each_member's_sign": {"agree": 3, "disagree": 0}, "on_each_pair's_order": {"agree": 3, "disagree": 0}, "mean_difference": 0.0267, "mean_absolute_difference_as_percent_of_the_mean_size": 1.9, "mean_absolute_difference_in_changes_between_members_as_percent_of_their_mean_size": 2.6}, "ωB97M-V against r²SCAN+rVV10": {"on_each_member's_sign": {"agree": 3, "disagree": 0}, "on_each_pair's_order": {"agree": 3, "disagree": 0}, "mean_difference": 0.0133, "mean_absolute_difference_as_percent_of_the_mean_size": 1.5, "mean_absolute_difference_in_changes_between_members_as_percent_of_their_mean_size": 2.1}}}]}